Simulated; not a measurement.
{"formula": "Y3Au4", "space_group": "R-3", "property": "orbital make-up of the electronic states", "method": {"name": "r²SCAN, with Löwdin's projections of the states", "program": "our DFT code", "known_error": "In our tests on 61 crystals, our DFT code and VASP agreed within 0.05 eV on a centre and 1 point on a share nine times in ten, but another choice of orbitals often changes a share by 10 to 60% of itself, and typically moves a centre by 0.1 eV, or by 0.3 for an early metal's d and 0.7 for a metal's p."}, "notes": ["Our DFT code projects the states on free atoms' orbitals, made orthogonal by Löwdin's method, and our own script averages over energy, so counts and shares are approximate.", "A shell's centre is the mean energy of the middle 80% of its filled states, over all its element's atoms, and its marks are the means around their 10% and 90% points. Its count includes its share of the bonds, so a formally empty shell has one too.", "Energies are from the Fermi level, and states are counted down to −12 eV, or −17 for Y 4d. A shell may have gaps between its marks, so its centre is a mean and needn't be a level. Weight in a distant band can pull a mark far out, and the centre too.", "Densities of states are of both spins, and are converged to about 5%, except beside narrow peaks and in dips. Those at the Fermi level are averaged over about 0.1 eV, so beside a steep edge they take in its tail.", "The rest of the states lies in shells that aren't named, such as most elements' outer s, or in no orbital, as between the atoms. Most metals' empty p shells aren't projected on, so their neighbours' counts and shares take in part of that weight.", "The d shell of Y is wide enough to take in part of the neighbours' states, so its weight in the filled states and at the Fermi level can be too high.", "These states are calculated without spin–orbit coupling, which would split Au 5d."], "structure": {"cell": {"a": 13.433, "c": 6.005}, "sites": [["Y", "18f", 0.0428, 0.2139, 0.2269], ["Au", "3a", 0, 0, 0], ["Au", "3b", 0, 0, 0.5], ["Au", "18f", 0.0552, 0.2728, 0.7094]], "relaxed_in": "r²SCAN", "starting_structure": "a guess, made by putting other elements into another crystal's structure, and relaxing or resizing it with learned potentials"}, "values": {"filled_shells": {"Y 4d": {"electrons_per_atom": 2.1, "centre_eV": -2.71, "lower_mark_eV": -5.9, "upper_mark_eV": -0.3}, "Au 5d": {"electrons_per_atom": 9.6, "centre_eV": -5.02, "lower_mark_eV": -5.9, "upper_mark_eV": -3.9}}, "states_at_the_fermi_level_per_eV_per_atom": 0.45, "mean_states_per_eV_per_atom_in_ranges_from_the_fermi_level": {"−1.5 to 0 eV": 0.45, "−0.3 to 0 eV": 0.58, "0 to 0.3 eV": 0.5, "0 to 1.5 eV": 0.69}, "shares_at_the_fermi_level_percent": {"Y 4d": 59, "Au 5d": 6, "the rest": 35}, "states_at_the_fermi_level_per_eV_per_atom_of_its_element": {"Y 4d": 0.62, "Au 5d": 0.05}}, "ground_state": {"method": "r²SCAN", "program": "our DFT code", "energy_above_hull_meV_per_atom": 10, "magnetic_order": "none"}, "notes_on_the_results": {"notes": ["Within 1.5 eV of the Fermi level the density of states, per eV and atom and averaged over about 0.1 eV, is highest (0.82) at +1.35 eV. Within 1.5 eV of the Fermi level it is lowest (0.21) at −1.45 eV."]}, "run_times": {"this_property": ["Our DFT code, r²SCAN single point with density of states (14 atoms, 7×7×7 k-mesh, 12×12×12 k-mesh for the density of states): 61 s on 16 vCPUs (AMD EPYC)."]}}